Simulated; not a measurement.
{"material": "amorphous Si₇₀Ta₃₀ oxide", "family": "silicate, aluminate and oxynitride glasses", "design": {"Al": 0, "Mg": 0, "Sr": 0, "La": 0, "Y": 0, "Sc": 0, "Ta": 30, "Ti": 0, "nitrogen": 0}, "nominal_atomic_percent": {"Si": 22.22, "Ta": 9.52, "O": 68.25}, "method": "One small cell of this glass, which a learned potential quenched from the melt. r²SCAN in the DFT code relaxed the atoms without spin, in a cell whose volume the potential had set, and HSE06 was run on the result. A gap lies between a cell's highest filled and lowest empty levels at Γ, so tail and defect states count. The formation energy is from the elements' crystals and O₂ and N₂ molecules, with no correction. The quench is many orders of magnitude faster than any real melt's, and the glass has no hydrogen or pores, so a deposited film may be denser or lighter. This composition may crystallise or unmix when it is really melted.", "check_against_measurements": "None of these values has been checked against measurements.", "atoms_in_the_cell": {"O": 56, "Si": 18, "Ta": 8}, "shows_crystalline_order": false, "formation_energy_ev_per_atom": -2.879, "r2scan_gap_ev": 3.9, "hse06_gap_ev": 5.125, "relaxation": {"converged": true, "steps": 8, "energy_change_ev": -0.259, "largest_force_left_ev_per_angstrom": 0.053}, "structure_from_the_learned_potential": {"cubic_cell_side_angstrom": 10.883, "positions_angstrom": {"O": [[7.491, 2.534, 7.393], [5.992, 1.051, 9.175], [3.785, 3.742, 1.755], [10.686, 10.309, 9.301], [10.49, 7.552, 9.233], [2.526, 2.744, 3.983], [3.947, 6.432, 1.104], [4.192, 10.882, 6.114], [9.688, 5.998, 7.359], [9.879, 4.624, 1.235], [8.549, 8.955, 8.311], [6.378, 6.748, 0.177], [8.948, 6.881, 4.762], [6.671, 0.065, 0.61], [10.848, 4.864, 9.53], [3.719, 4.529, 10.125], [3.874, 10.508, 8.92], [4.831, 8.993, 0.248], [5.423, 8.982, 7.537], [3.508, 5.422, 7.652], [8.221, 2.006, 1.619], [7.665, 1.876, 4.717], [7.345, 7.032, 6.828], [6.98, 4.148, 0.506], [8.131, 10.23, 2.626], [2.572, 6.782, 5.53], [0.073, 5.361, 3.641], [5.967, 5.085, 9.05], [10.727, 2.094, 10.205], [3.969, 8.93, 4.518], [2.894, 8.861, 7.023], [7.928, 4.394, 2.965], [8.438, 5.774, 9.731], [9.418, 0.067, 0.532], [7.329, 8.998, 5.059], [3.921, 1.02, 0.718], [8.175, 4.666, 5.762], [3.814, 4.541, 5.312], [5.764, 0.144, 3.982], [8.601, 1.038, 9.158], [7.297, 0.013, 7.077], [0.711, 0.599, 5.912], [2.738, 2.324, 6.459], [1.378, 2.421, 1.373], [10.222, 2.643, 7.198], [6.057, 2.565, 2.696], [10.297, 2.814, 4.727], [1.435, 9.091, 4.89], [10.788, 9.12, 7.001], [4.281, 7.045, 9.485], [5.069, 2.358, 5.066], [9.062, 7.502, 2.354], [1.34, 4.496, 6.264], [1.696, 4.978, 0.728], [3.334, 0.439, 3.375], [9.95, 9.807, 4.613]], "Si": [[9.868, 6.046, 8.985], [8.565, 6.184, 6.199], [7.291, 3.321, 1.899], [2.737, 5.34, 6.222], [6.18, 1.715, 4.099], [8.068, 0.39, 1.354], [2.742, 8.364, 5.474], [3.308, 4.952, 0.767], [7.3, 1.164, 8.239], [9.912, 0.693, 10.002], [4.274, 10.551, 4.477], [4.373, 5.491, 8.988], [10.173, 8.983, 8.498], [4.857, 7.378, 0.094], [6.974, 5.407, 10.311], [0.313, 9.949, 5.668], [4.06, 9.902, 7.437], [3.597, 2.952, 5.225]], "Ta": [[7.175, 8.971, 6.976], [8.705, 2.901, 5.942], [5.014, 10.86, 10.51], [9.427, 5.647, 2.879], [8.658, 8.817, 3.742], [2.975, 2.041, 2.187], [0.809, 2.595, 6.009], [0.29, 3.782, 0.226]]}}, "structure_relaxed_by_dft": {"cubic_cell_side_angstrom": 10.883, "positions_angstrom": {"O": [[7.467, 2.549, 7.447], [5.984, 0.983, 9.158], [3.812, 3.7, 1.61], [10.694, 10.299, 9.295], [10.466, 7.54, 9.233], [2.633, 2.83, 3.866], [3.92, 6.423, 1.078], [4.176, 10.85, 6.132], [9.648, 5.98, 7.341], [9.886, 4.575, 1.226], [8.547, 8.964, 8.299], [6.366, 6.72, 0.209], [8.918, 6.827, 4.724], [6.678, 0.063, 0.614], [10.816, 4.864, 9.524], [3.64, 4.589, 10.048], [3.845, 10.469, 8.946], [4.842, 8.98, 0.28], [5.494, 9.038, 7.611], [3.499, 5.513, 7.617], [8.245, 1.997, 1.587], [7.666, 1.874, 4.745], [7.335, 7.058, 6.816], [6.978, 4.141, 0.533], [8.162, 10.264, 2.637], [2.522, 6.785, 5.452], [0.101, 5.382, 3.599], [5.948, 5.079, 9.057], [10.707, 2.069, 10.249], [4.018, 8.911, 4.517], [3.0, 8.755, 7.043], [8.009, 4.347, 2.976], [8.413, 5.769, 9.735], [9.424, 0.007, 0.529], [7.335, 8.992, 5.026], [3.955, 0.995, 0.69], [8.075, 4.668, 5.789], [3.806, 4.557, 5.328], [5.765, 0.148, 4.018], [8.599, 0.999, 9.174], [7.351, 0.042, 7.049], [0.558, 0.642, 5.963], [2.662, 2.316, 6.346], [1.395, 2.369, 1.396], [10.164, 2.722, 7.276], [6.084, 2.549, 2.714], [10.253, 2.884, 4.794], [1.533, 9.212, 4.954], [10.806, 9.093, 7.017], [4.324, 7.076, 9.477], [5.067, 2.37, 5.095], [9.166, 7.542, 2.368], [1.327, 4.516, 6.288], [1.678, 4.932, 0.752], [3.323, 0.433, 3.392], [10.011, 9.703, 4.616]], "Si": [[9.829, 6.045, 8.967], [8.518, 6.186, 6.186], [7.327, 3.312, 1.919], [2.719, 5.367, 6.2], [6.175, 1.717, 4.131], [8.083, 0.386, 1.335], [2.795, 8.357, 5.473], [3.298, 4.952, 0.709], [7.302, 1.148, 8.247], [9.921, 0.665, 10.015], [4.26, 10.547, 4.48], [4.366, 5.539, 8.95], [10.166, 8.978, 8.505], [4.86, 7.372, 0.098], [6.95, 5.39, 10.324], [0.336, 9.963, 5.711], [4.076, 9.886, 7.461], [3.583, 2.97, 5.192]], "Ta": [[7.203, 9.006, 6.942], [8.643, 2.932, 5.987], [5.015, 10.82, 10.507], [9.452, 5.679, 2.887], [8.68, 8.828, 3.722], [3.006, 2.048, 2.153], [0.722, 2.641, 6.077], [0.277, 3.786, 0.196]]}}, "run_times": ["a learned potential's quench at 7 K/ps in LAMMPS, 4 melts to a run, 4 runs (400 atoms): 3,564 to 3,685 s each on 4 vCPUs (AMD EPYC).", "a learned potential's quench of 6 small cells in LAMMPS (82 atoms): 172 s on 4 vCPUs (AMD EPYC).", "r²SCAN relaxation, 6 runs (82 atoms): 32 to 66 s each on 16 vCPUs (AMD EPYC, Intel Xeon).", "r²SCAN single point, 6 runs (82 atoms): 5 to 8 s each on 16 vCPUs (AMD EPYC).", "HSE06 single point, 6 runs (82 atoms): 13 to 18 s each on 16 vCPUs (AMD EPYC)."]}